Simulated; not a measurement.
{"formula": "AgCuCr4Se8", "space_group": "F-43m", "property": "plasma frequency and Fermi velocity", "method": {"name": "r²SCAN", "program": "The DFT code and BoltzTraP2 26.3.1", "known_error": "In our tests on 28 metals, its plasma frequencies missed the measured ones by 13% in the median and were mostly too high, most of all in the magnets Fe and FeSn, at 1.7 and 2.6 times the measured."}, "notes": ["BoltzTraP2 interpolated the bands from 73 irreducible k-points. The sums over the Fermi surface are at 300 K, without spin–orbit coupling. The plasma frequency is Drude's, unscreened. All electrons are taken to have one mean free path λ, which isn't calculated. Correlations that make electrons heavier are left out.", "These are the figures of the magnetic order that is given, and can change much with that order.", "The remaining notes are on the crystal's structure and ground state.", "Without a U, r²SCAN can turn an insulating sulfide or selenide with moments into a metal, as r²SCAN did GaV₄S₈ in our tests, though most such metals had no gap in HSE06 either.", "r²SCAN can give a metal moments that are too large, or that the real one lacks, and can choose the wrong order."], "structure": {"cell": {"a": 10.527}, "sites": [["Ag", "4a", 0, 0, 0], ["Cu", "4c", 0.25, 0.25, 0.25], ["Cr", "16e", 0.6241, 0.6241, 0.6241], ["Se", "16e", 0.3824, 0.3824, 0.3824], ["Se", "16e", 0.8618, 0.8618, 0.8618]], "relaxed_in": "r²SCAN", "starting_structure": "a guess, made by putting other elements into another crystal's structure, and relaxing or resizing it with learned potentials"}, "values": {"plasma_frequency_eV": 2.1, "rms_fermi_velocity_1e5_m_per_s": 3.01, "resistivity_times_mean_free_path_1e-16_ohm_m2": 37.1, "spin_polarisation_of_current_percent": 12}, "ground_state": {"method": "r²SCAN", "program": "dft", "energy_above_hull_meV_per_atom": 8, "magnetic_order": "ferromagnetic"}, "notes_on_the_results": {"notes": ["The mean plasma frequency is 1.57 eV for the majority spin and 1.39 eV for the minority spin, which add in squares. In these sums the two spins have 0.29 and 0.10 states per eV and atom, with root-mean-square velocities of 2.60 and 4.02 × 10⁵ m/s. With one relaxation time, the current's spin polarisation is 12%, in favour of the majority spin.", "The remaining notes are on the crystal's structure and ground state.", "The ground state's Fermi level lies about 0.6 eV below a gap of about 0.5 eV, with 2 holes between them for every 14 atoms."]}, "run_times": {"this_property": ["r²SCAN single point with band energies, 5 runs (14 atoms, 7×7×7 k-mesh, spin-polarised): from 23 s (bands at 20 k-points) to 1.7 min (bands at 320 k-points) on 16 vCPUs (AMD EPYC), summing to 4.9 min.", "BoltzTraP2, band interpolation and Boltzmann transport, 3 runs (14 atoms): from 3 s (8 bands, 20 irreducible k-points) to 3 s (9 bands, 73 irreducible k-points) on 4 vCPUs (Intel Xeon), summing to 9 s.", "Together these used 78 vCPU-minutes."]}}